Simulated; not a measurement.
{"formula": "Fr2Li3GaO4", "space_group": "Ibam", "property": "Bader charges", "method": {"name": "r²SCAN, with Bader's analysis of the density", "program": "our DFT code", "known_error": "In our tests on over 100 crystals, our DFT code's and VASP's mean charges of an element differed by 0.01 e in the median, and by about 0.3 e at most, in perchlorates, where our DFT code's match a calculation with all the electrons."}, "notes": ["A Bader charge is not an oxidation state: in a salt it's usually smaller, and in an alloy it also counts how the atoms share the space.", "Our own script averages the atoms' charges, and gives any maximum of the density on a bond between two like atoms of a non-metal or metalloid to those atoms.", "The values leave out spin–orbit coupling.", "The remaining notes are on the crystal's structure and ground state.", "Nearly all the compounds of Fr from which the hull is built are copies of like elements' compounds, so a missing competing phase is likelier than usual.", "The gap in r²SCAN is typically 20 to 30% too narrow, by our tests."], "values": {"mean_charges_e": {"Fr": 0.81, "Li": 0.89, "Ga": 1.76, "O": -1.51}, "mean_basin_volumes_Å3": {"Fr": 33.2, "Li": 3.1, "Ga": 8.9, "O": 17.8}}, "structure": {"cell": {"a": 5.1, "b": 10.149, "c": 12.049}, "sites": [["Fr", "8j", 0.2419, 0.1267, 0], ["Li", "4a", 0, 0, 0.25], ["Li", "8g", 0, 0.2409, 0.25], ["Ga", "4b", 0.5, 0, 0.25], ["O", "16k", 0.2317, 0.3829, 0.1794]], "relaxed_in": "r²SCAN", "starting_structure": "a guess, made by putting other elements into another crystal's structure, with its cell estimated from like compounds, by learned potentials and a fit to DFT's volumes"}, "ground_state": {"method": "r²SCAN", "program": "our DFT code", "energy_above_hull_meV_per_atom": 0, "magnetic_order": "none"}, "run_times": {"this_property": ["Our DFT code, r²SCAN single point with Bader charges (20 atoms, 135 k-points): 50 s on 4 vCPUs (Intel Xeon)."]}}